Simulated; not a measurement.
{"series": "Adsorption of AcOH on anatase TiO₂(001)", "what_changes": "how the surface is ended", "about": "These values are gathered from the members' own records, and the series may have further members that aren't given here. A pair of members is compared in the methods that have both. The methods disagree on it if two put it in opposite orders, each by more than any stated margin, and it's otherwise too close to tell if one is within that margin. Signs are counted likewise. A percentage is null where the mean size is within the margin. Agreement between methods doesn't show that they're right.", "quantities": [{"quantity": "adsorption energy, in eV", "methods_and_checks": ["Plane-wave PAW DFT, with one adsorbate in a periodic slab's cell. A learned potential proposed the poses, r²SCAN+rVV10 relaxed the best, and the other functionals took its lowest structure, which they relaxed again on metals and left as it was elsewhere, so another form may be lower in them. Each value is for the lowest structure found in which the adsorbate stays whole, counted from the clean slab and the free adsorbate, and is negative for binding. A member that reacted in every start, or in effect in its lowest structure, is missing. Reactions weren't searched for and no barrier was calculated, so a member with no remark on a lower product may be only metastable too. Members can also differ in their cell, as each one's coverage shows, and unlike surfaces in their slab's thickness and in how fully they're ended."], "members": [{"member": "bare anatase TiO₂(001)", "note": "0.8 per nm²; O bonded to the surface's Ti at 1.79 Å, hydrogen-bonded, with 1 Ti–O bond of the slab opened; counted from a metastable form of the clean slab; the search also met a lower product of a reaction, at -2.86 eV in r²SCAN+rVV10", "r²SCAN+rVV10": -2.17, "rev-vdW-DF2": -1.86, "RPBE-D3": -1.52, "HSE06-D3": -2.28, "ωB97M-V": -2.08}, {"member": "fluorinated anatase TiO₂(001), with 4.7 terminal F per nm²", "note": "0.8 per nm²; O bonded to the surface's Ti at 1.99 Å, hydrogen-bonded; its class is unchecked against measurements", "r²SCAN+rVV10": -1.45, "rev-vdW-DF2": -1.18, "RPBE-D3": -0.87, "HSE06-D3": -1.21, "ωB97M-V": -1.38}, {"member": "hydroxylated anatase TiO₂(001), with 4.7 terminal OH per nm²", "note": "0.8 per nm²; hydrogen-bonded; its class is unchecked against measurements", "r²SCAN+rVV10": -0.98, "rev-vdW-DF2": -0.88, "RPBE-D3": -0.77, "HSE06-D3": -0.97, "ωB97M-V": -0.86}], "agreement": {"margin": 0.05, "all methods": {"on_each_member's_sign": {"agree": 3, "disagree": 0}, "on_each_pair's_order": {"agree": 3, "disagree": 0}}, "rev-vdW-DF2 against r²SCAN+rVV10": {"on_each_member's_sign": {"agree": 3, "disagree": 0}, "on_each_pair's_order": {"agree": 3, "disagree": 0}, "mean_difference": 0.227, "mean_absolute_difference_as_percent_of_the_mean_size": 14.8, "mean_absolute_difference_in_changes_between_members_as_percent_of_their_mean_size": 17.6}, "RPBE-D3 against r²SCAN+rVV10": {"on_each_member's_sign": {"agree": 3, "disagree": 0}, "on_each_pair's_order": {"agree": 3, "disagree": 0}, "mean_difference": 0.48, "mean_absolute_difference_as_percent_of_the_mean_size": 31.3, "mean_absolute_difference_in_changes_between_members_as_percent_of_their_mean_size": 37.0}, "HSE06-D3 against r²SCAN+rVV10": {"on_each_member's_sign": {"agree": 3, "disagree": 0}, "on_each_pair's_order": {"agree": 3, "disagree": 0}, "mean_difference": 0.0467, "mean_absolute_difference_as_percent_of_the_mean_size": 7.8, "mean_absolute_difference_in_changes_between_members_as_percent_of_their_mean_size": 29.4}, "ωB97M-V against r²SCAN+rVV10": {"on_each_member's_sign": {"agree": 3, "disagree": 0}, "on_each_pair's_order": {"agree": 3, "disagree": 0}, "mean_difference": 0.0933, "mean_absolute_difference_as_percent_of_the_mean_size": 6.1, "mean_absolute_difference_in_changes_between_members_as_percent_of_their_mean_size": 4.2}}}]}